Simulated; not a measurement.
{"material": "C2/m Hf₂Te(001) on R-3m Ba₂NF(01-12)", "family": "metals on semiconductors and insulators", "design": {"substrate": "Ba2NF", "film": "Hf2Te", "fit": 1}, "method": "One abrupt interface between two stoichiometric slabs in vacuum, at 0 K, with the film strained to the substrate. Indices are on the axes of each space group's standard setting. Each crystal was relaxed beforehand in r²SCAN+rVV10 in VASP. The learned potential PET-MAD ranked its faces and endings, and with D3 chose the arrangement, and but for magnetic metals and some other magnets set the film's thinning and inner displacements and each slab's far face, which DFT holds as they are. r²SCAN+rVV10 in our DFT code (PAW, 480 eV, dipole correction) relaxed up to 6 Å on each side of the interface, and the same atoms of each slab alone, for up to three pairs of endings. The values are those of the pair with the highest work of separation less the cost of its two cuts, which is the potential's less what the bare slabs gain in DFT. Band edges are those of the unstrained bulk crystals in HSE06, plus any spin–orbit shift from r²SCAN in VASP, lined up by the atoms' potentials in each slab's middle, and followed to the interface along any field there.", "check_against_measurements": {"summary": "The barriers were compared with published measurements on 249 pairs, whatever face was measured and with a pair's two barriers related by its measured gap, and were 0.45 eV off for electrons and 0.53 for holes (root mean square), with the largest misses on wide gaps. Their differences between two substrates under one metal beat predicting none, though for electrons only narrowly without the gaps of over 5 eV, but those between two metals on one substrate didn't: they were 0.44 eV off against 0.38, though 70% of those measured at 0.2 eV or more had the right sign. The works were compared with those of 62 pairs, mostly from liquid drops on ceramics or glass and then raised by 28% (the median by which the solid metals' calculated surface energies exceed their liquids' measured surface tensions), and were 0.76 J/m² too high on average, most of all on nitrides, SiC and diamond, and their differences were worse than predicting none (1.04 against 0.54 J/m²). The dipole is unchecked. Where two metals' barriers were calculated to differ by 0.65 eV or more, the measured difference was typically a third of that, so a ranking of metals is the calculation's, and may not hold in real contacts. The 25 electron barriers that were calculated at 0.6 eV or less, with 1.5 eV or more for holes, were 0.5 eV too low on average. About a fifth of the library was added after this comparison: most of its magnets, ordered alloys and semimetals, every crystal of over 24 atoms, and those with Pr, Nd or a noble gas. Eleven electron barriers with those metals, seven of them Cr's, were then 0.77 eV off, or 0.43 without Cr on BN, which was 2.2 eV too low. Three more were stopped unfinished.", "properties": {"electron barrier": {"bar": "missed, with an error in a change of substrate of 0.63 eV, against a bar of 0.40 and 1.31 for predicting no change", "least_change_taken_as_resolved": "0.65 eV"}, "hole barrier": {"bar": "missed, with an error in a change of substrate of 0.80 eV, against a bar of 0.40 and 1.71 for predicting no change", "least_change_taken_as_resolved": "0.8 eV"}}, "failed": {"a barrier's change between two metals on one substrate": "an error of 0.44 eV, against a bar of 0.40 and 0.38 for predicting no change", "work of separation": "an error in a change of 1.04 J/m², against a bar of 0.45 and 0.54 for predicting no change"}}, "known_limit": "Against measurements of liquid metals on crystals with a gap, this method's works of separation did worse than predicting no change. They are those of ideal, clean faces, and can be many times the measured ones, above all on diamond, SiC and nitrides. Our DFT code often warns that a k-mesh, which is shifted off Γ, lacks the crystal's symmetry. For 107 bulk crystals with that warning, the HSE06 gaps were within 0.1 eV of VASP's. Its effect on the slabs is untested.", "warnings": ["Nothing tests how far the two crystals would react in time, or whether this interface could be grown. Other faces, endings or oxygen contents can give very different values."], "caution": "Some of these results are doubtful; see the notes after them.", "substrate": {"formula": "Ba2NF", "space_group": "R-3m", "lattice_lengths_A": [3.977, 3.977, 19.709], "face": "(01-12)", "cells_in_the_ending": 1, "outer_planes_before_relaxing": "Ba, NF at 1.6 Å (the cut goes through a plane of Ba₂, and leaves it partly filled, with Ba)", "on_the_relaxed_bare_face": "each element's outermost atom lies at a depth of 0.0 Å for Ba, 1.3 Å for N and 1.6 Å for F", "hse06_gap_eV": 1.84, "r2scan_rvv10_gap_without_spin_orbit_coupling_eV": 1.1, "spin_orbit_coupling_included": true, "bare_ionisation_energy_eV": 2.26, "bare_electron_affinity_eV": 0.42}, "film": {"formula": "Hf2Te", "space_group": "C2/m", "lattice_lengths_A": [15.157, 3.735, 10.036], "face": "(001)", "cells_in_the_ending": 1, "outer_planes_before_relaxing": "HfTe, Te at 0.7 Å, Hf at 2.2 Å, Hf at 2.6 Å", "on_the_relaxed_bare_face": "each element's outermost atom lies at a depth of 0.0 Å for Te and 0.3 Å for Hf", "note": "The lattice lengths are the unstrained crystal's, and the bare levels the strained film's.", "bare_work_function_eV": 3.44}, "fit": "4 cells of Hf₂Te(001) on 4 of Ba₂NF(01-12), with [1-10] along [2-1-10], in 110.7 Å² and 208 atoms; the film is strained by +2.1% and −4.2% in the plane and +1.3% along its normal", "values": {"electron_barrier_eV": 1.41, "hole_barrier_eV": 0.42, "work_of_separation_J_per_m2": 0.5, "shortest_distance_across_A": 3.44, "interface_dipole_eV": 1.6}, "standard_errors": {"electron_barrier_eV": 0.2, "hole_barrier_eV": 0.2, "interface_dipole_eV": 0.2}, "definitions": {"electron_barrier_eV": "The substrate's conduction edge less the Fermi level.", "hole_barrier_eV": "The Fermi level less the substrate's valence edge.", "work_of_separation_J_per_m2": "The energy to part the interface into two relaxed slabs, with the film still strained.", "shortest_distance_across_A": "The shortest distance between an atom of the substrate and one of the film.", "interface_dipole_eV": "How far joining raises the film's levels against the substrate's, from where a common vacuum level puts them.", "standard_errors": "Rough allowances for tied endings, a field in a slab, charge in r²SCAN's bands or a semimetal's gap on the k-mesh. They aren't statistical, and leave out the method's own error."}, "search": ["the learned potential PET-MAD, with D3's dispersion, relaxed 32 placings, and has a work of separation of 0.47 J/m² for this one", "Ba₂NF ends, before relaxing and in one cell of its face, in Ba, NF at 1.6 Å (the cut goes through a plane of Ba₂, and leaves it partly filled, with Ba)", "Hf₂Te ends, before relaxing and in one cell of its face, in HfTe, Te at 0.7 Å, Hf at 2.2 Å, Hf at 2.6 Å"], "other_endings": [], "bonding": "shortest distance across 3.44 Å (Hf–Ba, the film's atom first); contacts within 1.17 times their covalent radii and 0.7 Å of both atoms' shortest: Hf–Ba 2.7 per nm² at 3.44–4.09 Å, Te–Ba 6.3 per nm² at 3.48–4.01 Å", "structure": {"cell_A": [[-7.954, 0.0, 0.0], [-3.977, -13.918, 0.0], [0.0, 0.0, 57.6]], "symbols": "Ba N F Ba Ba N F Ba Ba N F Ba Ba N F Ba Ba N F Ba Ba N F Ba Ba N F Ba Ba N F Ba Ba N F Ba Ba N F Ba Ba N F Ba Ba N F Ba Ba N F Ba Ba N F Ba Ba N F Ba Ba N F Ba Ba N F Ba Ba N F Ba Ba N F Ba Ba N F Ba Ba N F Ba Ba N F Ba Ba N F Ba Ba N F Ba Ba N F Ba Ba N F Ba Ba N F Ba Ba N F Ba Hf Te Te Hf Hf Hf Hf Hf Hf Te Te Hf Hf Te Te Hf Hf Hf Hf Hf Hf Te Te Hf Hf Te Te Hf Hf Hf Hf Hf Hf Te Te Hf Hf Te Te Hf Hf Hf Hf Hf Hf Te Te Hf Hf Te Te Hf Hf Hf Hf Hf Hf Te Te Hf Hf Te Te Hf Hf Hf Hf Hf Hf Te Te Hf Hf Te Te Hf Hf Hf Hf Hf Hf Te Te Hf Hf Te Te Hf Hf Hf Hf Hf Hf Te Te Hf", "substrate_atoms": 112, "positions_from_the_learned_potential_A": [[-5.96, -5.34, 7.29], [-3.99, -6.28, 8.57], [-5.96, -3.28, 8.91], [-5.97, -0.76, 9.98], [-3.98, -4.48, 10.5], [-5.96, -5.65, 11.99], [-3.97, -1.99, 11.77], [-3.98, -6.72, 13.49], [-5.97, -3.51, 13.58], [-3.98, -4.54, 15.16], [-5.97, -1.07, 15.16], [-5.97, -5.58, 16.74], [-3.98, -2.37, 16.83], [-5.97, -3.41, 18.41], [-3.98, -6.89, 18.41], [-7.95, -4.45, 19.99], [-5.97, -1.23, 20.08], [-3.98, -2.27, 21.66], [-5.97, -5.75, 21.66], [-5.97, -3.31, 23.24], [-3.98, -0.1, 23.33], [-5.97, -1.21, 24.74], [-3.85, -4.79, 25.03], [-7.98, -2.34, 26.35], [-5.93, -6.03, 26.97], [-7.79, -7.47, 28.23], [-5.99, -3.51, 27.87], [-6.05, -1.45, 29.54], [-1.99, -5.34, 7.29], [-7.96, -6.28, 8.57], [-1.99, -3.28, 8.91], [-1.99, -0.76, 9.98], [-7.96, -4.48, 10.5], [-1.98, -5.65, 11.99], [-7.94, -1.99, 11.77], [-7.95, -6.72, 13.49], [-1.99, -3.51, 13.58], [-7.95, -4.54, 15.16], [-1.99, -1.07, 15.16], [-1.99, -5.58, 16.74], [-7.95, -2.37, 16.83], [-1.99, -3.41, 18.41], [-7.95, -6.89, 18.41], [-3.98, -4.45, 19.99], [-1.99, -1.23, 20.08], [-7.95, -2.27, 21.66], [-1.99, -5.75, 21.66], [-1.99, -3.31, 23.24], [-7.95, -0.1, 23.33], [-2.0, -1.18, 24.79], [-7.95, -4.81, 25.02], [-4.01, -2.32, 26.37], [-1.97, -6.0, 26.88], [-3.91, -7.47, 28.15], [-2.02, -3.45, 27.89], [-2.04, -1.34, 29.59], [-5.96, -12.3, 7.29], [-3.99, -13.24, 8.57], [-5.96, -10.24, 8.91], [-5.97, -7.71, 9.98], [-3.98, -11.43, 10.5], [-5.96, -12.61, 11.99], [-3.97, -8.95, 11.77], [-3.98, -13.68, 13.49], [-5.97, -10.46, 13.58], [-3.98, -11.5, 15.16], [-5.97, -8.02, 15.16], [-5.97, -12.54, 16.74], [-3.98, -9.33, 16.83], [-5.97, -10.37, 18.41], [-3.98, -13.85, 18.41], [-7.95, -11.41, 19.99], [-5.97, -8.19, 20.08], [-3.98, -9.23, 21.66], [-5.97, -12.71, 21.66], [-5.97, -10.27, 23.24], [-3.98, -7.06, 23.33], [-5.95, -8.17, 24.73], [-4.02, -11.76, 24.99], [-7.9, -9.26, 26.35], [-5.99, -13.0, 26.83], [-4.1, -0.47, 28.22], [-5.92, -10.51, 27.83], [-5.84, -8.54, 29.58], [-9.94, -12.3, 7.29], [-7.96, -13.24, 8.57], [-9.94, -10.24, 8.91], [-9.94, -7.71, 9.98], [-7.96, -11.43, 10.5], [-9.94, -12.61, 11.99], [-7.94, -8.95, 11.77], [-7.95, -13.68, 13.49], [-9.94, -10.46, 13.58], [-7.95, -11.5, 15.16], [-9.94, -8.02, 15.16], [-9.94, -12.54, 16.74], [-7.95, -9.33, 16.83], [-9.94, -10.37, 18.41], [-7.95, -13.85, 18.41], [-3.98, -11.41, 19.99], [-9.94, -8.19, 20.08], [-7.95, -9.23, 21.66], [-9.94, -12.71, 21.66], [-9.94, -10.27, 23.24], [-7.95, -7.06, 23.33], [-9.92, -8.16, 24.78], [-7.94, -11.74, 25.0], [-3.96, -9.28, 26.3], [-9.98, -12.98, 26.88], [-7.97, -0.49, 28.15], [-9.92, -10.47, 27.79], [-9.9, -8.44, 29.46], [-8.67, -7.04, 49.91], [-6.09, -5.86, 50.31], [-2.33, -4.75, 49.57], [-5.88, -7.75, 48.07], [-7.8, -5.41, 47.62], [-2.77, -6.53, 47.21], [-5.31, -6.01, 45.68], [-8.23, -7.15, 45.23], [-2.23, -4.85, 44.82], [-5.78, -7.8, 43.39], [-2.05, -6.72, 42.66], [-7.33, -5.54, 42.62], [-8.73, -7.07, 40.09], [-6.05, -5.89, 40.05], [-2.32, -4.81, 39.32], [-5.88, -7.75, 37.89], [-7.82, -5.45, 37.48], [-2.79, -6.6, 37.03], [-5.32, -6.07, 35.5], [-8.23, -7.18, 35.08], [-2.24, -4.85, 34.67], [-5.74, -7.86, 33.19], [-2.04, -6.73, 32.48], [-7.35, -5.59, 32.72], [-9.67, -10.52, 49.91], [-7.08, -9.34, 50.31], [-3.33, -8.23, 49.57], [-6.87, -11.23, 48.07], [-8.79, -8.89, 47.62], [-3.76, -10.01, 47.21], [-6.3, -9.49, 45.68], [-9.22, -10.63, 45.23], [-3.22, -8.33, 44.82], [-6.78, -11.28, 43.39], [-3.04, -10.2, 42.66], [-8.32, -9.02, 42.62], [-9.72, -10.55, 40.09], [-7.04, -9.37, 40.05], [-3.32, -8.29, 39.32], [-6.87, -11.23, 37.89], [-8.81, -8.93, 37.48], [-3.79, -10.08, 37.03], [-6.33, -9.57, 35.5], [-9.23, -10.69, 35.07], [-3.2, -8.34, 34.66], [-6.73, -11.34, 33.11], [-3.03, -10.23, 32.4], [-8.36, -9.05, 32.82], [-6.69, -0.09, 49.91], [-8.08, -12.82, 50.31], [-4.32, -11.71, 49.57], [-3.89, -0.79, 48.07], [-9.78, -12.37, 47.62], [-4.76, -13.49, 47.21], [-7.3, -12.97, 45.68], [-6.24, -0.19, 45.23], [-4.22, -11.81, 44.82], [-3.8, -0.84, 43.39], [-4.04, -13.68, 42.66], [-9.32, -12.5, 42.62], [-6.74, -0.11, 40.09], [-8.04, -12.85, 40.05], [-4.31, -11.77, 39.32], [-3.89, -0.79, 37.89], [-9.81, -12.41, 37.48], [-4.78, -13.55, 37.03], [-7.3, -13.03, 35.49], [-6.23, -0.21, 35.08], [-4.21, -11.82, 34.64], [-3.76, -0.9, 33.13], [-3.98, -13.7, 32.37], [-9.32, -12.49, 32.73], [-7.68, -3.56, 49.91], [-5.09, -2.38, 50.31], [-1.34, -1.27, 49.57], [-4.88, -4.27, 48.07], [-6.8, -1.93, 47.62], [-1.77, -3.05, 47.21], [-4.31, -2.53, 45.68], [-7.24, -3.67, 45.23], [-1.24, -1.37, 44.82], [-4.79, -4.32, 43.39], [-1.05, -3.24, 42.66], [-6.33, -2.06, 42.62], [-7.73, -3.59, 40.09], [-5.06, -2.41, 40.05], [-1.33, -1.33, 39.32], [-4.88, -4.27, 37.89], [-6.83, -1.97, 37.48], [-1.8, -3.12, 37.03], [-4.34, -2.59, 35.49], [-7.26, -3.75, 35.08], [-1.21, -1.37, 34.64], [-4.76, -4.39, 33.13], [-1.01, -3.31, 32.41], [-6.38, -2.1, 32.87]], "relaxed_positions_A": [[-5.96, -5.34, 7.29], [-3.99, -6.28, 8.57], [-5.96, -3.28, 8.91], [-5.97, -0.76, 9.98], [-3.98, -4.48, 10.5], [-5.96, -5.65, 11.99], [-3.97, -1.99, 11.77], [-3.98, -6.72, 13.49], [-5.97, -3.51, 13.58], [-3.98, -4.54, 15.16], [-5.97, -1.07, 15.16], [-5.97, -5.58, 16.74], [-3.98, -2.37, 16.83], [-5.97, -3.41, 18.41], [-3.98, -6.89, 18.41], [-7.95, -4.45, 19.99], [-5.97, -1.23, 20.08], [-3.98, -2.27, 21.66], [-5.97, -5.75, 21.66], [-5.97, -3.31, 23.24], [-3.98, -0.1, 23.33], [-5.97, -1.16, 24.79], [-3.88, -4.79, 25.05], [-7.99, -2.33, 26.34], [-5.94, -6.0, 26.9], [-7.84, -7.46, 28.17], [-5.99, -3.45, 27.82], [-6.05, -1.4, 29.49], [-1.99, -5.34, 7.29], [-7.96, -6.28, 8.57], [-1.99, -3.28, 8.91], [-1.99, -0.76, 9.98], [-7.96, -4.48, 10.5], [-1.98, -5.65, 11.99], [-7.94, -1.99, 11.77], [-7.95, -6.72, 13.49], [-1.99, -3.51, 13.58], [-7.95, -4.54, 15.16], [-1.99, -1.07, 15.16], [-1.99, -5.58, 16.74], [-7.95, -2.37, 16.83], [-1.99, -3.41, 18.41], [-7.95, -6.89, 18.41], [-3.98, -4.45, 19.99], [-1.99, -1.23, 20.08], [-7.95, -2.27, 21.66], [-1.99, -5.75, 21.66], [-1.99, -3.31, 23.24], [-7.95, -0.1, 23.33], [-2.01, -1.14, 24.81], [-7.96, -4.82, 25.06], [-4.0, -2.32, 26.36], [-1.96, -5.97, 26.86], [-3.93, -7.46, 28.15], [-2.02, -3.4, 27.88], [-2.03, -1.33, 29.59], [-5.96, -12.3, 7.29], [-3.99, -13.24, 8.57], [-5.96, -10.24, 8.91], [-5.97, -7.71, 9.98], [-3.98, -11.43, 10.5], [-5.96, -12.61, 11.99], [-3.97, -8.95, 11.77], [-3.98, -13.68, 13.49], [-5.97, -10.46, 13.58], [-3.98, -11.5, 15.16], [-5.97, -8.02, 15.16], [-5.97, -12.54, 16.74], [-3.98, -9.33, 16.83], [-5.97, -10.37, 18.41], [-3.98, -13.85, 18.41], [-7.95, -11.41, 19.99], [-5.97, -8.19, 20.08], [-3.98, -9.23, 21.66], [-5.97, -12.71, 21.66], [-5.97, -10.27, 23.24], [-3.98, -7.06, 23.33], [-5.95, -8.11, 24.79], [-4.02, -11.77, 25.02], [-7.91, -9.27, 26.34], [-5.97, -12.96, 26.81], [-4.07, -0.46, 28.18], [-5.92, -10.44, 27.81], [-5.88, -8.48, 29.56], [-9.94, -12.3, 7.29], [-7.96, -13.24, 8.57], [-9.94, -10.24, 8.91], [-9.94, -7.71, 9.98], [-7.96, -11.43, 10.5], [-9.94, -12.61, 11.99], [-7.94, -8.95, 11.77], [-7.95, -13.68, 13.49], [-9.94, -10.46, 13.58], [-7.95, -11.5, 15.16], [-9.94, -8.02, 15.16], [-9.94, -12.54, 16.74], [-7.95, -9.33, 16.83], [-9.94, -10.37, 18.41], [-7.95, -13.85, 18.41], [-3.98, -11.41, 19.99], [-9.94, -8.19, 20.08], [-7.95, -9.23, 21.66], [-9.94, -12.71, 21.66], [-9.94, -10.27, 23.24], [-7.95, -7.06, 23.33], [-9.93, -8.1, 24.82], [-7.95, -11.75, 25.01], [-3.95, -9.29, 26.3], [-9.96, -12.94, 26.83], [-7.98, -0.47, 28.11], [-9.92, -10.42, 27.77], [-9.92, -8.4, 29.47], [-8.72, -7.05, 49.96], [-6.13, -5.86, 50.36], [-2.38, -4.75, 49.61], [-5.92, -7.75, 48.12], [-7.84, -5.41, 47.67], [-2.82, -6.53, 47.26], [-5.35, -6.01, 45.73], [-8.28, -7.15, 45.28], [-2.28, -4.85, 44.86], [-5.83, -7.8, 43.44], [-2.09, -6.72, 42.71], [-7.38, -5.54, 42.67], [-8.77, -7.07, 40.14], [-6.1, -5.89, 40.1], [-2.37, -4.81, 39.37], [-5.92, -7.75, 37.94], [-7.87, -5.45, 37.53], [-2.84, -6.6, 37.08], [-5.35, -6.07, 35.53], [-8.21, -7.18, 35.09], [-2.23, -4.85, 34.72], [-5.72, -7.86, 33.24], [-2.06, -6.73, 32.53], [-7.35, -5.62, 32.71], [-9.72, -10.53, 49.96], [-7.13, -9.34, 50.36], [-3.37, -8.23, 49.61], [-6.92, -11.23, 48.12], [-8.84, -8.89, 47.67], [-3.81, -10.01, 47.26], [-6.35, -9.49, 45.73], [-9.27, -10.63, 45.28], [-3.27, -8.33, 44.86], [-6.82, -11.28, 43.44], [-3.09, -10.2, 42.71], [-8.37, -9.02, 42.67], [-9.77, -10.55, 40.14], [-7.09, -9.37, 40.1], [-3.36, -8.29, 39.37], [-6.92, -11.23, 37.94], [-8.86, -8.93, 37.53], [-3.83, -10.08, 37.08], [-6.35, -9.56, 35.52], [-9.21, -10.7, 35.07], [-3.19, -8.36, 34.71], [-6.74, -11.33, 33.18], [-3.03, -10.24, 32.44], [-8.34, -9.03, 32.78], [-6.73, -0.09, 49.96], [-8.12, -12.82, 50.36], [-4.37, -11.71, 49.61], [-3.94, -0.79, 48.12], [-9.83, -12.37, 47.67], [-4.8, -13.49, 47.26], [-7.34, -12.97, 45.73], [-6.29, -0.19, 45.28], [-4.27, -11.81, 44.86], [-3.84, -0.84, 43.44], [-4.08, -13.68, 42.71], [-9.36, -12.5, 42.67], [-6.78, -0.11, 40.14], [-8.09, -12.85, 40.1], [-4.36, -11.77, 39.37], [-3.93, -0.79, 37.94], [-9.85, -12.41, 37.53], [-4.83, -13.56, 37.08], [-7.33, -13.03, 35.52], [-6.22, -0.19, 35.08], [-4.2, -11.82, 34.69], [-3.74, -0.9, 33.19], [-4.01, -13.69, 32.42], [-9.32, -12.53, 32.71], [-7.73, -3.57, 49.96], [-5.14, -2.38, 50.36], [-1.39, -1.27, 49.61], [-4.93, -4.27, 48.12], [-6.85, -1.93, 47.67], [-1.82, -3.05, 47.26], [-4.36, -2.53, 45.73], [-7.28, -3.67, 45.28], [-1.28, -1.37, 44.86], [-4.84, -4.32, 43.44], [-1.1, -3.24, 42.71], [-6.38, -2.06, 42.67], [-7.78, -3.59, 40.14], [-5.1, -2.41, 40.1], [-1.37, -1.33, 39.37], [-4.93, -4.27, 37.94], [-6.87, -1.97, 37.53], [-1.84, -3.12, 37.08], [-4.37, -2.58, 35.51], [-7.25, -3.77, 35.08], [-1.19, -1.39, 34.68], [-4.77, -4.39, 33.2], [-1.02, -3.31, 32.45], [-6.37, -2.08, 32.85]], "largest_force_eV_per_A": 0.041}, "notes_on_the_results": {"warnings": ["Alone, the slab of Ba₂NF has states deep in its gap, as a face that isn't fully reconstructed does. Its bare levels, the dipole and the work may therefore be far from a real surface's, and so may the line-up where the crystals hardly bond.", "The Fermi level has reached r²SCAN's own valence band, whose carriers hold it back, so the barriers are less sure. The edges are read just behind the relaxed atoms."]}, "run_times": ["structure search with the learned potential PET-MAD and D3 (208 atoms): 169 s on 16 vCPUs (AMD EPYC).", "r²SCAN+rVV10 potentials and edges of a bulk crystal in our DFT code (4 atoms): 5 s on 16 vCPUs (AMD EPYC).", "HSE06 band edges of a bulk crystal in our DFT code (4 atoms): 5 s on 16 vCPUs (AMD EPYC).", "r²SCAN+rVV10 relaxation of a slab in our DFT code (208 atoms): 6,285 s on 60 vCPUs (Intel Xeon).", "r²SCAN+rVV10 single point of a slab in our DFT code (208 atoms): 4,049 s on 60 vCPUs (Intel Xeon).", "r²SCAN+rVV10 relaxation of a slab in our DFT code (112 atoms): 1,042 s on 16 vCPUs (Intel Xeon).", "r²SCAN+rVV10 single point of a slab in our DFT code (112 atoms): 691 s on 16 vCPUs (Intel Xeon).", "r²SCAN+rVV10 relaxation of a slab in our DFT code (96 atoms): 561 s on 16 vCPUs (Intel Xeon).", "r²SCAN+rVV10 single point of a slab in our DFT code (96 atoms): 467 s on 16 vCPUs (Intel Xeon)."]}